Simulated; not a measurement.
{"formula": "CsAs2Se4", "space_group": "P-1", "property": "effective masses", "method": {"name": "r²SCAN+rVV10 without spin–orbit coupling or phonons, as the bare bands' conductivity masses, averaged over each edge's carriers at 300 K", "program": "The DFT code and BoltzTraP2 26.3.1", "known_error": "In our tests against HSE06 with spin–orbit coupling, r²SCAN's mean masses were 8% off for the electrons of 12 semiconductors and 13% off for the holes of nine, which were mostly too light."}, "notes": ["A carrier's mass is the harmonic mean over directions.", "The distance to the next band is the least at one k-point, among the states within 0.1 eV of the edge.", "Coordinates of k are in the reciprocal axes of the conventional cell.", "The remaining notes are on the crystal's structure and ground state.", "The gap in r²SCAN+rVV10 is typically 20 to 30% too narrow, by our tests."], "structure": {"cell": {"a": 6.628, "b": 6.544, "c": 9.739, "alpha": 88.89, "beta": 99.5, "gamma": 104.27}, "sites": [["Cs", "2i", 0.1666, 0.3277, 0.4334], ["As", "2i", 0.1843, 0.3552, 0.9515], ["As", "2i", 0.4011, 0.9002, 0.1728], ["Se", "2i", 0.0673, 0.8183, 0.2555], ["Se", "2i", 0.1581, 0.707, 0.9046], ["Se", "2i", 0.4154, 0.9103, 0.5918], ["Se", "2i", 0.479, 0.4178, 0.7894]], "relaxed_in": "r²SCAN+rVV10", "starting_structure": "a guess, made by putting other elements into another crystal's structure, and relaxing or resizing it with learned potentials"}, "values": {"electron_mass_mₑ": 0.79, "electron_masses_by_direction_mₑ": {"at 28° from [01−1]": 0.52, "at 20° from [1−1−1]": 0.74, "at 15° from [111]": 1.9}, "electron_density_of_states_mass_mₑ": 1.2, "effective_density_of_conduction_states_at_300_K_per_cm3": 3.4e+19, "conduction_bottom_at": "near k = (0.33, −0.48, 0.36)", "distance_to_the_next_conduction_band_eV": 0.1, "hole_mass_mₑ": 1.3, "hole_masses_by_direction_mₑ": {"at 4° from b": 0.85, "at 28° from a": 1.4, "at 10° from [101]": 2.5}, "hole_density_of_states_mass_mₑ": 2.1, "effective_density_of_valence_states_at_300_K_per_cm3": 7.7e+19, "valence_top_at": "zone-boundary point k = (0, 0, 0.5)", "distance_to_the_next_valence_band_eV": 0.23}, "ground_state": {"method": "r²SCAN+rVV10", "program": "dft", "energy_above_hull_meV_per_atom": 6, "magnetic_order": "none"}, "run_times": {"this_property": ["r²SCAN+rVV10 single point with band energies, 5 runs (14 atoms, 24 k-points): from 19 s (bands at 71 k-points) to 36 s (bands at 320 k-points) on 16 vCPUs (Intel Xeon), summing to 2.5 min.", "r²SCAN+rVV10 single point with band energies (14 atoms, 24 k-points, bands at 2 k-points): 14 s on 4 vCPUs (Intel Xeon).", "BoltzTraP2, band interpolation and Boltzmann transport (14 atoms, 6 bands, 583 irreducible k-points): 5 s on 4 vCPUs (AMD EPYC).", "Together these used 42 vCPU-minutes."]}}